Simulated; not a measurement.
{"formula": "Y6Au2Zn", "space_group": "Immm", "property": "plasma frequency and Fermi velocity", "method": {"name": "r²SCAN", "program": "The DFT code and BoltzTraP2 26.3.1", "known_error": "In our tests on 28 metals, its plasma frequencies missed the measured ones by 13% in the median and were mostly too high, most of all in the magnets Fe and FeSn, at 1.7 and 2.6 times the measured."}, "notes": ["BoltzTraP2 interpolated the bands from 512 irreducible k-points. The sums over the Fermi surface are at 300 K, without spin–orbit coupling. The plasma frequency is Drude's, unscreened. All electrons are taken to have one mean free path λ, which isn't calculated. Correlations that make electrons heavier are left out."], "structure": {"cell": {"a": 9.675, "b": 9.769, "c": 10.281}, "sites": [["Y", "8l", 0, 0.307, 0.2391], ["Y", "8m", 0.2107, 0, 0.1696], ["Y", "8n", 0.2791, 0.3224, 0], ["Au", "4g", 0, 0.1539, 0], ["Au", "4i", 0, 0, 0.3634], ["Zn", "2b", 0, 0.5, 0.5], ["Zn", "2d", 0.5, 0, 0.5]], "relaxed_in": "r²SCAN", "starting_structure": "a guess, made by putting other elements into a known structure and scaling its cell"}, "values": {"plasma_frequency_eV": 1.72, "rms_fermi_velocity_1e5_m_per_s": 1.87, "resistivity_times_mean_free_path_1e-16_ohm_m2": 33.5, "lowest_plasma_frequency_eV": 1.41, "highest_plasma_frequency_eV": 1.94, "resistivity_times_mean_free_path_along_best_axis_1e-16_ohm_m2": 26.5, "resistivity_times_mean_free_path_along_worst_axis_1e-16_ohm_m2": 47.9}, "ground_state": {"method": "r²SCAN", "program": "dft", "energy_above_hull_meV_per_atom": 76, "magnetic_order": "none"}, "notes_on_the_results": {"notes": ["The plasma frequency is 1.94 eV along a, 1.76 along c and 1.41 along b, with a root mean square of 1.72. On their own k-mesh, these sums have 0.87 states per eV and atom at the Fermi level.", "The resistivity times λ is 26.5 × 10⁻¹⁶ Ω m² along a, 32.3 along c and 47.9 along b, with a harmonic mean of 33.5."]}, "run_times": {"this_property": ["r²SCAN single point with band energies, 7 runs (18 atoms, 96 k-points): from 10 s (bands at 38 k-points) to 1.8 min (bands at 512 k-points) on 16 vCPUs, summing to 7.5 min.", "BoltzTraP2, band interpolation and Boltzmann transport, 4 runs (18 atoms, 11 bands): from 3 s (38 irreducible k-points) to 6 s (512 irreducible k-points) on 4 vCPUs (AMD EPYC), summing to 17 s.", "Together these used 2.0 vCPU-hours."]}}